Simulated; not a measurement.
{"subject": "Diffusion of Ge along the (11-22)[1-100] symmetric tilt boundary of Ru (hcp)", "series": ["Solutes and the host's own atoms diffusing along the (11-22)[1-100] symmetric tilt boundary of Ru (hcp), in which the moving element changes", "Diffusion of Ge along grain boundaries of Ru (hcp), in which the boundary changes", "Diffusion of Ge along the (11-22)[1-100] symmetric tilt boundary of metals, in which the host changes"], "method": "Plane-wave PAW r²SCAN, at a cutoff of 450 eV, with no spin–orbit coupling, zero-point energy, tunnelling or entropy. The periodic cell has 176 sites and one defect, 10.1 Å from its images. Its size is fixed, as are the atoms at its second boundary, 12.7 Å away. The perfect crystal's cell has 96 sites, and meshes that are about as dense. A learned potential proposed the defect's forms and the hops between them, some of several atoms at once, within about 4.5 Å of the boundary. An optimiser of ours then relaxed on r²SCAN's forces the forms that might be lowest, and the forms and saddles of the lowest routes, aiming at 0.03 eV/Å, on 4 k-points and with a Gaussian smearing of 0.25 eV. Those runs had no spin. It passed by those of the host's hops that the potential, corrected by the case's DFT results, put about 0.3 eV or more under their route's top. Hops in which atoms pass from site to site in a ring round the cell were left out. Each relaxed hop was traced from end to end, in steps that move no atom by more than about 1 Å, so a short one may have no points but its ends and its top. No frequencies were calculated. Each energy is a single point on 25 k-points, with a search for lower electronic states, extrapolated from a smearing of 0.15 eV. There the program solves a few k-points and interpolates to the rest, and the search's trials take a coarser mesh. The other methods are such single points on r²SCAN's deciding structures, on 25 k-points, scaled to their own volume of Ru: PBEsol (360 eV, lengths × 0.9954) and RPBE (360 eV, lengths × 1.0116). Lengths, charges and moments are r²SCAN's. A route is a chain of hops that carries Ge on without end, at least partly along the named direction, and its migration barrier is its highest point over that defect's lowest form. A guest and its vacancy or extra atom travel together, within about half the cell's width, so routes on which they part are left out. Each activation energy counts from the lowest state in its own cell, so where the boundary binds the mover it can have a higher one than the crystal and still carry more. An activation energy adds the cost of forming that defect from the lowest state of Ge in the same cell, with the host's atoms taken from or given to the perfect crystal.", "known_errors": "In random cases without a gap, a second search, twice as hard and on another potential, changed the easiest direction's value by 0.03 eV on average (2% of the mean value), and by over 0.1 eV in 4 of 32, and the other direction's by 0.02 eV on average (1% of the mean value), and by over 0.1 eV in 3 of 32. In tests, mostly of metals' grain boundaries, a new search in a cell of about twice the area changed the easiest direction's value by 0.15 eV on average (8% of the mean value), and by over 0.1 eV in 7 of 12, and the other direction's by 0.13 eV on average (6% of the mean value), and by over 0.1 eV in 3 of 11. One ordered boundary or interface at 0 K isn't a real one, which is more disordered and has many routes.", "lab_check": "This sort missed its lab check, of activation energies in metals. Differences between guests in one metal were off by 0.41 eV, or 148% of their measured size. Differences between metals' self-diffusion were off by 0.50 eV, or 54% of their measured size. Most guests' measurements are of the triple product, which includes segregation, and were compared with the route's top over the guest in the perfect crystal. The median of three of our higher-energy boundaries stood for a polycrystal. Each was taken in its easiest direction, though a real polycrystal needs the harder ones too.", "clean_boundary": {"method": "r²SCAN", "crystal": "hcp", "disorientation_deg": 64.8, "energy_J_m2": 0.768, "excess_volume_A": 0.13, "work_of_separation_J_m2": 6.07, "roomiest_hole_radius_A": 2.03, "roomiest_hole_radius_in_the_bulk_A": 1.89, "repeat_in_coincidence_cells": 1, "found_by": "A search of 2,347 trials on interatomic potentials, ranked by the learned PET-MAD, varied the grains' slide, the boundary's number of atoms and its repeat, at the crystal's composition. r²SCAN relaxed the lowest candidates, and this is the lowest of those that ended soundly, or the simplest that ties with it."}, "in_the_perfect_crystal": [{"defect": "Ge on a site", "searched": {"PET-MAD": {"starts": 5, "forms": 1}, "r²SCAN": {"forms": 1}}, "forms": [{"form": "A", "Ge": {"neighbours_A": {"Ru": [2.66, 2.66, 2.66, 2.66, 2.66, 2.67, 2.73, 2.73, 2.73, 2.73, 2.73, 2.73]}, "next_atom_beyond_those_A": 3.78, "Voronoi_volume_A3": 13.9, "from_the_nearest_Ru_site_A": 0.0, "Bader_charge_e": 0.19}, "over_the_lowest_form_eV": {"r²SCAN": 0.0}}], "lowest_form_over_the_lowest_state_of_Ge_here_eV": {"r²SCAN": 0.0, "PBEsol": 0.0, "RPBE": 0.0}}, {"defect": "Ge in place of Ru, with one Ru vacancy", "searched": {"PET-MAD": {"starts": 40, "forms": 9, "paths": 29}, "r²SCAN": {"forms": 2, "paths": 3, "further_tops_looked_at": 1}}, "forms": [{"form": "A", "Ge": {"neighbours_A": {"Ru": [2.61, 2.61, 2.65, 2.65, 2.7, 2.72, 2.72, 2.73, 2.73, 2.78, 2.78]}, "next_atom_beyond_those_A": 3.72, "Voronoi_volume_A3": 15.1, "from_the_nearest_Ru_site_A": 0.09, "Bader_charge_e": 0.16}, "emptiest_Ru_site_before_it_was_emptied": {"neighbours_A": {"Ru": [2.64, 2.64, 2.64, 2.64, 2.64, 2.64, 2.7, 2.7, 2.7, 2.7, 2.7, 2.7]}, "next_atom_beyond_those_A": 3.78, "Voronoi_volume_A3": 13.5}, "nearest_atom_to_that_site_now_A": 2.55, "Ge_to_that_A": 2.55, "over_the_lowest_form_eV": {"r²SCAN": 0.0}}, {"form": "B", "Ge": {"neighbours_A": {"Ru": [2.64, 2.64, 2.66, 2.66, 2.66, 2.69, 2.69, 2.73, 2.74, 2.77, 2.81]}, "next_atom_beyond_those_A": 3.73, "Voronoi_volume_A3": 15.0, "from_the_nearest_Ru_site_A": 0.07, "Bader_charge_e": 0.14}, "emptiest_Ru_site_before_it_was_emptied": {"neighbours_A": {"Ru": [2.64, 2.64, 2.64, 2.64, 2.64, 2.64, 2.7, 2.7, 2.7, 2.7, 2.7, 2.7]}, "next_atom_beyond_those_A": 3.78, "Voronoi_volume_A3": 13.5}, "nearest_atom_to_that_site_now_A": 2.61, "Ge_to_that_A": 2.64, "over_the_lowest_form_eV": {"r²SCAN": 0.09}}], "lowest_form_over_the_lowest_state_of_Ge_here_eV": {"r²SCAN": 2.39, "PBEsol": 2.6, "RPBE": 2.25}, "main_hops": [{"hop": 1, "between_forms": ["A", "A"], "atoms_that_move_A": [["Ge", 2.46]], "Ge_at_the_top": {"neighbours_A": {"Ru": [2.41, 2.41, 2.41, 2.41]}, "next_atom_beyond_those_A": 3.0, "Voronoi_volume_A3": 17.2, "Bader_charge_e": 0.35}, "top_over_its_two_ends_eV": {"r²SCAN": [0.6, 0.6]}, "top_over_the_lowest_form_eV": {"r²SCAN": 0.6}}, {"hop": 2, "between_forms": ["A", "A"], "atoms_that_move_A": [["Ru", 2.68]], "Ru_at_the_top": {"neighbours_A": {"Ge": [2.4], "Ru": [2.42, 2.51, 2.53, 2.78, 2.79, 2.89, 2.89]}, "next_atom_beyond_those_A": 3.45, "Voronoi_volume_A3": 16.9, "Bader_charge_e": -0.01}, "top_over_its_two_ends_eV": {"r²SCAN": [2.06, 2.06]}, "top_over_the_lowest_form_eV": {"r²SCAN": 2.06}}], "lowest_route_in_any_direction": {"hops_in_a_repeat": 5, "repeat_A": 2.7, "highest_hop": 2, "migration_barrier_eV": {"r²SCAN": 2.06, "PBEsol": 2.14, "RPBE": 1.91}}}, {"defect": "Ge as an interstitial, or on a site beside an interstitial Ru atom", "not_calculated": "The learned potential put this defect's forms, and any routes that it found, over 1 eV above another's."}], "at_the_boundary": [{"defect": "Ge on a site", "searched": {"PET-MAD": {"starts": 20, "forms": 4}, "r²SCAN": {"forms": 3}}, "forms": [{"form": "A", "Ge": {"height_A": 1.28, "neighbours_A": {"Ru": [2.52, 2.62, 2.63, 2.65, 2.67, 2.69, 2.69, 2.7, 2.7, 2.75, 2.81]}, "next_atom_beyond_those_A": 3.66, "Voronoi_volume_A3": 14.1, "from_the_nearest_Ru_site_A": 0.03, "Bader_charge_e": 0.18}, "over_the_lowest_form_eV": {"r²SCAN": 0.0}}, {"form": "B", "Ge": {"height_A": 0.0, "neighbours_A": {"Ru": [2.61, 2.71, 2.71, 2.72, 2.72, 2.73, 2.73, 2.73, 2.73, 2.75, 2.82, 2.82]}, "next_atom_beyond_those_A": 3.74, "Voronoi_volume_A3": 14.6, "from_the_nearest_Ru_site_A": 0.09, "Bader_charge_e": 0.16}, "over_the_lowest_form_eV": {"r²SCAN": 0.01}}], "lowest_form_over_the_lowest_state_of_Ge_here_eV": {"r²SCAN": 0.0, "PBEsol": 0.0, "RPBE": 0.0}}, {"defect": "Ge in place of Ru, with one Ru vacancy", "searched": {"PET-MAD": {"starts": 164, "forms": 134, "paths": 381}, "r²SCAN": {"forms": 13, "paths": 13, "further_tops_looked_at": 6}}, "forms": [{"form": "A", "Ge": {"height_A": 1.27, "neighbours_A": {"Ru": [2.49, 2.57, 2.61, 2.65, 2.67, 2.68, 2.72, 2.73, 2.83, 2.88]}, "next_atom_beyond_those_A": 3.48, "Voronoi_volume_A3": 15.6, "from_the_nearest_Ru_site_A": 0.15, "Bader_charge_e": 0.19}, "emptiest_Ru_site_before_it_was_emptied": {"height_A": 1.25, "neighbours_A": {"Ru": [2.5, 2.61, 2.63, 2.65, 2.65, 2.67, 2.67, 2.67, 2.68, 2.75, 2.76]}, "next_atom_beyond_those_A": 3.64, "Voronoi_volume_A3": 13.8}, "nearest_atom_to_that_site_now_A": 2.39, "Ge_to_that_A": 2.5, "over_the_lowest_form_eV": {"r²SCAN": 0.0}}, {"form": "B", "Ge": {"height_A": 1.28, "neighbours_A": {"Ru": [2.49, 2.56, 2.58, 2.67, 2.71, 2.72, 2.74, 2.75, 2.79, 2.8]}, "next_atom_beyond_those_A": 3.51, "Voronoi_volume_A3": 15.5, "from_the_nearest_Ru_site_A": 0.11, "Bader_charge_e": 0.18}, "emptiest_Ru_site_before_it_was_emptied": {"height_A": 1.25, "neighbours_A": {"Ru": [2.5, 2.61, 2.63, 2.65, 2.65, 2.67, 2.67, 2.67, 2.68, 2.75, 2.76]}, "next_atom_beyond_those_A": 3.64, "Voronoi_volume_A3": 13.8}, "nearest_atom_to_that_site_now_A": 2.38, "Ge_to_that_A": 2.54, "over_the_lowest_form_eV": {"r²SCAN": 0.01}}, {"form": "C", "Ge": {"height_A": 1.06, "neighbours_A": {"Ru": [2.6, 2.61, 2.65, 2.66, 2.69, 2.71, 2.76, 2.76, 2.8, 2.85]}, "next_atom_beyond_those_A": 3.5, "Voronoi_volume_A3": 16.3, "from_the_nearest_Ru_site_A": 0.19, "Bader_charge_e": 0.17}, "emptiest_Ru_site_before_it_was_emptied": {"height_A": 1.25, "neighbours_A": {"Ru": [2.5, 2.61, 2.63, 2.65, 2.65, 2.67, 2.67, 2.67, 2.68, 2.75, 2.76]}, "next_atom_beyond_those_A": 3.64, "Voronoi_volume_A3": 13.8}, "nearest_atom_to_that_site_now_A": 2.31, "Ge_to_that_A": 2.31, "over_the_lowest_form_eV": {"r²SCAN": 0.17}}, {"form": "D", "Ge": {"height_A": 2.3, "neighbours_A": {"Ru": [2.61, 2.65, 2.67, 2.68, 2.69, 2.72, 2.72, 2.72, 2.75, 2.76, 2.8]}, "next_atom_beyond_those_A": 3.69, "Voronoi_volume_A3": 15.1, "from_the_nearest_Ru_site_A": 0.06, "Bader_charge_e": 0.14}, "emptiest_Ru_site_before_it_was_emptied": {"height_A": 1.25, "neighbours_A": {"Ru": [2.5, 2.61, 2.63, 2.65, 2.65, 2.67, 2.67, 2.67, 2.68, 2.75, 2.76]}, "next_atom_beyond_those_A": 3.64, "Voronoi_volume_A3": 13.8}, "nearest_atom_to_that_site_now_A": 2.38, "Ge_to_that_A": 2.61, "over_the_lowest_form_eV": {"r²SCAN": 0.32}}, {"form": "E", "Ge": {"height_A": 1.31, "neighbours_A": {"Ru": [2.48, 2.57, 2.62, 2.65, 2.65, 2.67, 2.68, 2.69, 2.7, 2.8, 2.82]}, "next_atom_beyond_those_A": 3.67, "Voronoi_volume_A3": 13.9, "from_the_nearest_Ru_site_A": 0.06, "Bader_charge_e": 0.17}, "emptiest_Ru_site_before_it_was_emptied": {"height_A": 1.25, "neighbours_A": {"Ru": [2.5, 2.61, 2.63, 2.65, 2.65, 2.67, 2.67, 2.67, 2.68, 2.75, 2.76]}, "next_atom_beyond_those_A": 3.64, "Voronoi_volume_A3": 13.8}, "nearest_atom_to_that_site_now_A": 2.36, "Ge_to_that_A": 3.69, "over_the_lowest_form_eV": {"r²SCAN": 0.48}}, {"form": "F", "Ge": {"height_A": 0.03, "neighbours_A": {"Ru": [2.62, 2.67, 2.67, 2.68, 2.71, 2.71, 2.75, 2.75, 2.76, 2.76, 2.81]}, "next_atom_beyond_those_A": 3.74, "Voronoi_volume_A3": 15.3, "from_the_nearest_Ru_site_A": 0.07, "Bader_charge_e": 0.12}, "emptiest_Ru_site_before_it_was_emptied": {"height_A": 2.32, "neighbours_A": {"Ru": [2.61, 2.65, 2.65, 2.65, 2.66, 2.67, 2.68, 2.69, 2.71, 2.72, 2.73, 2.73]}, "next_atom_beyond_those_A": 3.73, "Voronoi_volume_A3": 13.6}, "nearest_atom_to_that_site_now_A": 2.59, "Ge_to_that_A": 2.69, "over_the_lowest_form_eV": {"r²SCAN": 0.61}}, {"form": "G", "Ge": {"height_A": 2.24, "neighbours_A": {"Ru": [2.64, 2.65, 2.65, 2.65, 2.66, 2.68, 2.71, 2.72, 2.77, 2.79, 2.82]}, "next_atom_beyond_those_A": 3.69, "Voronoi_volume_A3": 15.2, "from_the_nearest_Ru_site_A": 0.09, "Bader_charge_e": 0.14}, "emptiest_Ru_site_before_it_was_emptied": {"height_A": 0.0, "neighbours_A": {"Ru": [2.65, 2.65, 2.67, 2.67, 2.69, 2.69, 2.73, 2.73, 2.75, 2.75, 2.76, 2.76]}, "next_atom_beyond_those_A": 3.81, "Voronoi_volume_A3": 14.2}, "nearest_atom_to_that_site_now_A": 2.62, "Ge_to_that_A": 2.64, "over_the_lowest_form_eV": {"r²SCAN": 0.67}}, {"form": "H", "Ge": {"height_A": 2.26, "neighbours_A": {"Ru": [2.6, 2.64, 2.64, 2.69, 2.71, 2.71, 2.71, 2.74, 2.74, 2.76, 2.77]}, "next_atom_beyond_those_A": 3.76, "Voronoi_volume_A3": 15.1, "from_the_nearest_Ru_site_A": 0.07, "Bader_charge_e": 0.14}, "emptiest_Ru_site_before_it_was_emptied": {"height_A": 0.0, "neighbours_A": {"Ru": [2.65, 2.65, 2.67, 2.67, 2.69, 2.69, 2.73, 2.73, 2.75, 2.75, 2.76, 2.76]}, "next_atom_beyond_those_A": 3.81, "Voronoi_volume_A3": 14.2}, "nearest_atom_to_that_site_now_A": 2.6, "Ge_to_that_A": 2.62, "over_the_lowest_form_eV": {"r²SCAN": 0.7}}], "lowest_form_over_the_lowest_state_of_Ge_here_eV": {"r²SCAN": 1.86, "PBEsol": 2.04, "RPBE": 1.74}, "main_hops": [{"hop": 1, "between_forms": ["B", "A"], "atoms_that_move_A": [["Ge", 2.39]], "Ge_at_the_top": {"height_A": 1.09, "neighbours_A": {"Ru": [2.44, 2.46, 2.47, 2.51]}, "next_atom_beyond_those_A": 2.79, "Voronoi_volume_A3": 16.7, "Bader_charge_e": 0.26}, "top_over_its_two_ends_eV": {"r²SCAN": [0.17, 0.18]}, "top_over_the_lowest_form_eV": {"r²SCAN": 0.18}}, {"hop": 2, "between_forms": ["H", "F"], "atoms_that_move_A": [["Ge", 2.62]], "Ge_at_the_top": {"height_A": 1.19, "neighbours_A": {"Ru": [2.41, 2.42, 2.42, 2.43]}, "next_atom_beyond_those_A": 3.01, "Voronoi_volume_A3": 17.7, "Bader_charge_e": 0.32}, "top_over_its_two_ends_eV": {"r²SCAN": [0.63, 0.73]}, "top_over_the_lowest_form_eV": {"r²SCAN": 1.33}}, {"hop": 3, "between_forms": ["E", "C"], "atoms_that_move_A": [["Ru", 2.54]], "Ru_at_the_top": {"height_A": 1.01, "neighbours_A": {"Ru": [2.44, 2.51, 2.54, 2.56, 2.71, 2.87], "Ge": [2.62]}, "next_atom_beyond_those_A": 3.1, "Voronoi_volume_A3": 16.8, "Bader_charge_e": 0.03}, "top_over_its_two_ends_eV": {"r²SCAN": [1.18, 1.49]}, "top_over_the_lowest_form_eV": {"r²SCAN": 1.66}}, {"hop": 4, "between_forms": ["H", "G"], "atoms_that_move_A": [["Ru", 2.59]], "Ru_at_the_top": {"height_A": 0.02, "neighbours_A": {"Ge": [2.46], "Ru": [2.5, 2.67, 2.69, 2.71, 2.73, 2.74, 2.76]}, "next_atom_beyond_those_A": 3.43, "Voronoi_volume_A3": 17.6, "Bader_charge_e": -0.0, "moment_muB": 0.64}, "top_over_its_two_ends_eV": {"r²SCAN": [1.2, 1.23]}, "top_over_the_lowest_form_eV": {"r²SCAN": 1.9}}, {"hop": 5, "between_forms": ["one that isn't listed", "F"], "atoms_that_move_A": [["Ru", 2.62]], "Ru_at_the_top": {"height_A": 1.74, "neighbours_A": {"Ge": [2.43], "Ru": [2.44, 2.51, 2.54, 2.77, 2.79, 2.93, 2.96]}, "next_atom_beyond_those_A": 3.1, "Voronoi_volume_A3": 16.9, "Bader_charge_e": -0.05}, "top_over_the_lowest_form_eV": {"r²SCAN": 1.95}}, {"hop": 6, "between_forms": ["D", "G"], "atoms_that_move_A": [["Ru", 2.79]], "Ru_at_the_top": {"height_A": 0.7, "neighbours_A": {"Ru": [2.35, 2.52], "Ge": [2.44]}, "next_atom_beyond_those_A": 2.8, "Voronoi_volume_A3": 17.8, "Bader_charge_e": 0.03}, "top_over_its_two_ends_eV": {"r²SCAN": [1.65, 1.3]}, "top_over_the_lowest_form_eV": {"r²SCAN": 1.97}}, {"hop": 7, "between_forms": ["B", "one that isn't listed"], "atoms_that_move_A": [["Ru", 2.71]], "Ru_at_the_top": {"height_A": 1.59, "neighbours_A": {"Ge": [2.41], "Ru": [2.44, 2.54, 2.58, 2.77, 2.9, 2.93, 2.98]}, "next_atom_beyond_those_A": 3.28, "Voronoi_volume_A3": 17.1, "Bader_charge_e": -0.02}, "top_over_the_lowest_form_eV": {"r²SCAN": 1.98}}], "lowest_route_along_[1-100]": {"hops_in_a_repeat": 10, "repeat_A": {"[1-100]": 4.68, "[11-2-3]": 0.0}, "highest_hop": 7, "migration_barrier_eV": {"r²SCAN": 1.98, "PBEsol": 2.07, "RPBE": 1.85}}, "lowest_route_along_[11-2-3]": {"hops_in_a_repeat": 10, "repeat_A": {"[1-100]": 0.0, "[11-2-3]": 5.05}, "highest_hop": 3, "migration_barrier_eV": {"r²SCAN": 1.66, "PBEsol": 1.71, "RPBE": 1.54}}}, {"defect": "Ge as an interstitial, or on a site beside an interstitial Ru atom", "not_calculated": "The learned potential put this defect's forms, and any routes that it found, over 1 eV above another's."}], "result": {"in the perfect crystal": {"carried_in_r²SCAN_by": "Ge in place of Ru, with one Ru vacancy", "activation_energy_eV": {"r²SCAN": 4.45, "PBEsol": 4.74, "RPBE": 4.16}}, "along [1-100]": {"carried_in_r²SCAN_by": "Ge in place of Ru, with one Ru vacancy", "activation_energy_eV": {"r²SCAN": 3.84, "PBEsol": 4.11, "RPBE": 3.59}}, "along [11-2-3]": {"carried_in_r²SCAN_by": "Ge in place of Ru, with one Ru vacancy", "activation_energy_eV": {"r²SCAN": 3.52, "PBEsol": 3.75, "RPBE": 3.28}}, "segregation_energy_eV_negative_if_bound": {"r²SCAN": -0.36, "PBEsol": -0.38, "RPBE": -0.34}, "easiest_top_over_the_lowest_state_in_the_perfect_crystal_eV": {"r²SCAN": 3.16, "PBEsol": 3.37, "RPBE": 2.94}, "easiest_direction_less_the_perfect_crystal_eV": {"r²SCAN": -0.93, "PBEsol": -0.99, "RPBE": -0.88}, "agreement": "The methods agree on the sign. In r²SCAN, PBEsol and RPBE the activation energy is lower along the boundary. They span 0.11 eV, or 11% of the largest.", "with_the_segregation_energy_counted": {"about": "That difference plus the segregation energy is the change in the activation energy of the flux of Ge, while it's dilute and in equilibrium with the perfect crystal. A strongly bound one soon fills its sites, and then gains less.", "easiest_direction_less_the_perfect_crystal_eV": {"r²SCAN": -1.29, "PBEsol": -1.37, "RPBE": -1.22}, "agreement": "The methods agree on the sign. In r²SCAN, PBEsol and RPBE that flux has a lower activation energy along the boundary. They span 0.15 eV, or 11% of the largest."}, "log10_rates": {"about": "The common logarithm of (kT/h) exp(−E/kT), per second, with that activation energy as E. The prefactor is assumed, and entropies and correlation are left out, so it may be off by a few powers of ten.", "at_100_C": {"easiest direction": {"r²SCAN": -34.7, "PBEsol": -37.8, "RPBE": -31.4, "spread": 6.4}, "perfect crystal": {"r²SCAN": -47.2, "PBEsol": -51.1, "RPBE": -43.3, "spread": 7.8}}, "at_400_C": {"easiest direction": {"r²SCAN": -13.2, "PBEsol": -14.9, "RPBE": -11.4, "spread": 3.5}, "perfect crystal": {"r²SCAN": -20.2, "PBEsol": -22.3, "RPBE": -18.0, "spread": 4.3}}}}, "structures": {"of": "Ge in place of Ru, with one Ru vacancy, at the boundary, relaxed in r²SCAN", "cell_A": [[9.3673, 5.0477, 0.0], [0.0, 10.0955, 0.0], [0.0, 0.0, 25.3809]], "boundary_at_z_A": 12.69, "symbols": "Ru Ru Ru Ru Ru Ru Ru Ru Ru Ru Ru Ru Ru Ru Ru Ru Ru Ru Ru Ru Ru Ru Ru Ru Ru Ru Ru Ru Ru Ru Ru Ru Ru Ru Ru Ru Ru Ru Ru Ru Ru Ru Ru Ru Ru Ru Ru Ru Ru Ru Ru Ru Ru Ru Ru Ru Ru Ru Ru Ru Ru Ru Ru Ru Ru Ru Ru Ru Ru Ru Ru Ru Ru Ru Ru Ru Ru Ru Ru Ru Ru Ru Ru Ru Ru Ru Ru Ru Ru Ru Ru Ru Ru Ru Ru Ru Ru Ru Ru Ru Ru Ru Ru Ru Ru Ru Ru Ru Ru Ru Ru Ru Ru Ru Ru Ru Ru Ru Ru Ru Ru Ru Ru Ru Ru Ru Ru Ru Ru Ru Ru Ru Ru Ru Ru Ru Ru Ru Ru Ru Ru Ru Ru Ru Ru Ru Ru Ru Ru Ru Ru Ru Ru Ru Ru Ru Ru Ru Ru Ru Ru Ru Ru Ru Ru Ru Ru Ru Ru Ru Ru Ru Ru Ru Ge", "lowest_form_A": [[0.76, 2.33, 0.0], [1.58, 4.86, 0.0], [3.11, 3.06, 1.25], [3.92, 0.54, 1.25], [3.11, 3.06, 24.13], [3.92, 0.54, 24.13], [0.76, 7.38, 0.0], [1.58, 9.9, 0.0], [3.11, 8.11, 1.25], [3.92, 5.59, 1.25], [3.11, 8.11, 24.13], [3.92, 5.59, 24.13], [5.45, 7.38, 0.0], [6.26, 9.9, 0.0], [7.79, 8.11, 1.25], [8.6, 5.59, 1.25], [7.79, 8.11, 24.13], [8.6, 5.59, 24.13], [5.45, 12.43, 0.0], [6.26, 14.95, 0.0], [7.79, 13.16, 1.25], [8.6, 10.64, 1.25], [7.79, 13.16, 24.13], [8.6, 10.64, 24.13], [1.58, 1.25, 2.33], [0.76, 3.77, 2.33], [3.9, 1.97, 3.51], [3.12, 4.5, 3.51], [1.56, 2.69, 4.63], [0.78, 0.17, 4.63], [3.9, 3.43, 5.8], [3.12, 0.91, 5.79], [0.78, 1.63, 6.92], [1.56, 4.15, 6.91], [3.12, 2.35, 8.08], [3.9, 4.87, 8.07], [0.78, 3.11, 9.2], [1.55, 0.55, 9.2], [3.92, 1.26, 10.35], [3.09, 3.82, 10.38], [0.76, 4.56, 11.43], [3.94, 2.72, 12.72], [3.13, 0.16, 12.71], [1.59, 1.98, 13.91], [0.77, 4.51, 13.94], [3.11, 3.79, 15.01], [3.93, 1.28, 15.01], [0.78, 3.07, 16.18], [1.56, 0.55, 16.14], [3.12, 2.34, 17.29], [3.91, 4.87, 17.31], [0.79, 1.61, 18.46], [1.56, 4.14, 18.47], [3.91, 3.42, 19.59], [3.12, 0.9, 19.59], [1.56, 2.69, 20.75], [0.78, 0.17, 20.75], [3.91, 1.97, 21.87], [3.12, 4.49, 21.87], [0.76, 3.77, 23.05], [1.58, 1.25, 23.06], [1.58, 6.3, 2.33], [0.76, 8.82, 2.33], [3.9, 7.02, 3.51], [3.12, 9.54, 3.51], [1.56, 7.75, 4.63], [0.78, 5.22, 4.63], [3.9, 8.48, 5.78], [3.12, 5.95, 5.79], [0.78, 6.68, 6.94], [1.56, 9.2, 6.93], [3.12, 7.41, 8.07], [3.9, 9.93, 8.06], [0.76, 8.13, 9.19], [1.57, 5.61, 9.21], [3.91, 6.31, 10.36], [3.12, 8.81, 10.36], [1.52, 7.11, 11.48], [3.93, 7.75, 12.69], [3.11, 5.25, 12.67], [1.58, 7.02, 13.94], [0.8, 9.53, 13.83], [3.12, 8.83, 15.01], [3.93, 6.31, 15.02], [0.78, 8.14, 16.15], [1.57, 5.59, 16.2], [3.13, 7.4, 17.31], [3.91, 9.92, 17.31], [0.78, 6.67, 18.46], [1.56, 9.19, 18.46], [3.91, 8.47, 19.59], [3.12, 5.95, 19.59], [1.56, 7.74, 20.75], [0.78, 5.21, 20.75], [3.91, 7.02, 21.87], [3.12, 9.54, 21.87], [0.76, 8.82, 23.05], [1.58, 6.3, 23.05], [6.26, 6.3, 2.33], [5.44, 8.82, 2.33], [8.59, 7.02, 3.51], [7.8, 9.54, 3.52], [6.24, 7.74, 4.63], [5.46, 5.22, 4.63], [8.59, 8.47, 5.8], [7.8, 5.95, 5.79], [5.46, 6.67, 6.92], [6.24, 9.19, 6.92], [7.81, 7.41, 8.07], [8.58, 9.93, 8.06], [5.43, 8.13, 9.21], [6.26, 5.61, 9.2], [8.59, 6.31, 10.34], [7.8, 8.84, 10.36], [6.26, 7.04, 11.45], [5.45, 9.56, 11.45], [8.64, 7.73, 12.67], [7.79, 5.21, 12.68], [6.28, 7.03, 13.93], [5.45, 9.55, 13.94], [7.8, 8.84, 15.01], [8.62, 6.3, 14.98], [5.46, 8.12, 16.19], [6.26, 5.6, 16.19], [7.82, 7.4, 17.3], [8.6, 9.92, 17.3], [5.47, 6.66, 18.47], [6.25, 9.18, 18.47], [8.59, 8.47, 19.59], [7.81, 5.95, 19.59], [6.25, 7.74, 20.75], [5.47, 5.21, 20.75], [8.59, 7.02, 21.87], [7.8, 9.54, 21.87], [5.45, 8.82, 23.05], [6.26, 6.3, 23.05], [6.26, 11.34, 2.32], [5.45, 13.87, 2.33], [8.59, 12.07, 3.51], [7.8, 14.59, 3.51], [6.24, 12.79, 4.63], [5.47, 10.27, 4.63], [8.59, 13.53, 5.78], [7.8, 11.0, 5.79], [5.46, 11.72, 6.92], [6.24, 14.24, 6.91], [7.8, 12.44, 8.07], [8.59, 14.97, 8.08], [5.48, 13.18, 9.21], [6.23, 10.65, 9.21], [8.6, 11.38, 10.37], [7.8, 13.89, 10.36], [6.25, 12.08, 11.45], [5.45, 14.61, 11.45], [8.6, 12.82, 12.68], [7.79, 10.28, 12.7], [6.27, 12.08, 13.94], [5.47, 14.6, 13.93], [7.79, 13.89, 15.01], [8.61, 11.36, 15.01], [5.47, 13.17, 16.19], [6.26, 10.64, 16.19], [7.82, 12.45, 17.31], [8.59, 14.97, 17.3], [5.47, 11.71, 18.47], [6.25, 14.23, 18.47], [8.59, 13.52, 19.59], [7.81, 11.0, 19.59], [6.25, 12.78, 20.75], [5.47, 10.26, 20.75], [8.59, 12.07, 21.87], [7.8, 14.59, 21.87], [5.45, 13.87, 23.05], [6.26, 11.34, 23.06], [1.53, 1.84, 11.42]], "top_of_the_easiest_route_A": [[0.76, 2.33, 0.0], [1.58, 4.86, 0.0], [3.11, 3.06, 1.25], [3.92, 0.54, 1.25], [3.11, 3.06, 24.13], [3.92, 0.54, 24.13], [0.76, 7.38, 0.0], [1.58, 9.9, 0.0], [3.11, 8.11, 1.25], [3.92, 5.59, 1.25], [3.11, 8.11, 24.13], [3.92, 5.59, 24.13], [5.45, 7.38, 0.0], [6.26, 9.9, 0.0], [7.79, 8.11, 1.25], [8.6, 5.59, 1.25], [7.79, 8.11, 24.13], [8.6, 5.59, 24.13], [5.45, 12.43, 0.0], [6.26, 14.95, 0.0], [7.79, 13.16, 1.25], [8.6, 10.64, 1.25], [7.79, 13.16, 24.13], [8.6, 10.64, 24.13], [1.58, 1.25, 2.33], [0.76, 3.77, 2.33], [3.9, 1.97, 3.51], [3.11, 4.5, 3.51], [1.55, 2.69, 4.63], [0.77, 0.17, 4.63], [3.89, 3.43, 5.79], [3.11, 0.91, 5.79], [0.76, 1.63, 6.91], [1.54, 4.14, 6.92], [3.1, 2.36, 8.07], [3.88, 4.88, 8.07], [0.76, 3.1, 9.23], [1.56, 0.54, 9.16], [3.9, 1.26, 10.35], [3.08, 3.81, 10.36], [0.7, 4.55, 11.48], [3.87, 2.72, 12.75], [3.09, 0.19, 12.72], [1.26, 3.46, 13.7], [3.23, 3.82, 15.11], [3.93, 1.26, 15.04], [0.8, 3.08, 16.2], [1.59, 0.55, 16.2], [3.15, 2.34, 17.31], [3.94, 4.88, 17.35], [0.8, 1.62, 18.46], [1.58, 4.14, 18.48], [3.92, 3.43, 19.6], [3.14, 0.91, 19.6], [1.57, 2.69, 20.75], [0.8, 0.17, 20.75], [3.92, 1.97, 21.88], [3.13, 4.5, 21.88], [0.77, 3.77, 23.05], [1.58, 1.25, 23.06], [1.58, 6.3, 2.32], [0.76, 8.82, 2.33], [3.9, 7.02, 3.51], [3.11, 9.54, 3.51], [1.55, 7.74, 4.62], [0.77, 5.22, 4.63], [3.89, 8.48, 5.78], [3.1, 5.95, 5.8], [0.76, 6.67, 6.92], [1.54, 9.2, 6.94], [3.1, 7.4, 8.07], [3.88, 9.93, 8.07], [0.75, 8.12, 9.19], [1.54, 5.59, 9.22], [3.89, 6.32, 10.37], [3.08, 8.83, 10.37], [1.55, 7.04, 11.44], [0.77, 9.55, 11.47], [3.92, 7.75, 12.69], [3.08, 5.21, 12.7], [1.57, 7.01, 13.96], [0.83, 9.54, 13.93], [3.1, 8.82, 15.01], [3.93, 6.33, 15.03], [0.79, 8.11, 16.18], [1.56, 5.57, 16.12], [3.14, 7.38, 17.31], [3.93, 9.91, 17.32], [0.81, 6.66, 18.45], [1.58, 9.2, 18.44], [3.92, 8.47, 19.6], [3.14, 5.95, 19.6], [1.57, 7.74, 20.76], [0.79, 5.21, 20.75], [3.92, 7.02, 21.88], [3.13, 9.54, 21.87], [0.77, 8.82, 23.05], [1.58, 6.3, 23.06], [6.26, 6.3, 2.33], [5.44, 8.82, 2.33], [8.58, 7.02, 3.51], [7.8, 9.54, 3.51], [6.23, 7.74, 4.63], [5.45, 5.22, 4.63], [8.57, 8.48, 5.79], [7.79, 5.96, 5.79], [5.45, 6.66, 6.91], [6.23, 9.19, 6.91], [7.79, 7.4, 8.06], [8.56, 9.93, 8.07], [5.43, 8.12, 9.18], [6.24, 5.6, 9.2], [8.55, 6.31, 10.36], [7.74, 8.86, 10.36], [6.21, 7.02, 11.43], [5.43, 9.55, 11.45], [8.5, 7.72, 12.63], [7.76, 5.22, 12.69], [6.29, 7.04, 13.93], [5.45, 9.55, 13.93], [7.84, 8.85, 15.01], [8.64, 6.32, 14.99], [5.51, 8.12, 16.18], [6.3, 5.61, 16.18], [7.84, 7.4, 17.31], [8.61, 9.91, 17.3], [5.48, 6.67, 18.46], [6.27, 9.19, 18.47], [8.6, 8.48, 19.59], [7.82, 5.95, 19.6], [6.26, 7.74, 20.76], [5.48, 5.22, 20.76], [8.6, 7.02, 21.87], [7.81, 9.54, 21.87], [5.45, 8.82, 23.06], [6.27, 6.3, 23.06], [6.26, 11.34, 2.32], [5.44, 13.87, 2.33], [8.58, 12.07, 3.51], [7.79, 14.59, 3.51], [6.24, 12.79, 4.63], [5.46, 10.26, 4.63], [8.57, 13.53, 5.78], [7.79, 11.01, 5.79], [5.44, 11.72, 6.91], [6.23, 14.24, 6.91], [7.78, 12.44, 8.07], [8.56, 14.97, 8.07], [5.43, 13.17, 9.2], [6.21, 10.65, 9.2], [8.57, 11.38, 10.37], [7.76, 13.89, 10.37], [6.22, 12.08, 11.46], [5.42, 14.6, 11.46], [8.6, 12.8, 12.7], [7.75, 10.29, 12.67], [6.26, 12.09, 13.94], [5.48, 14.61, 13.94], [7.81, 13.88, 15.02], [8.63, 11.38, 15.0], [5.49, 13.17, 16.2], [6.25, 10.64, 16.17], [7.83, 12.44, 17.3], [8.61, 14.98, 17.31], [5.48, 11.71, 18.47], [6.27, 14.24, 18.48], [8.61, 13.51, 19.59], [7.82, 11.0, 19.59], [6.26, 12.78, 20.75], [5.48, 10.26, 20.76], [8.6, 12.07, 21.87], [7.81, 14.59, 21.87], [5.45, 13.87, 23.05], [6.27, 11.34, 23.06], [1.54, 1.96, 11.57]]}, "run_times": ["search for forms and paths on the learned potential PET-MAD, 16 runs (95 to 176 atoms): 2 to 2,339 s each on 8 vCPUs (AMD EPYC, Intel Xeon).", "search for forms and paths on the learned potential PET-MAD, 2 runs (175 to 177 atoms): 1,127 to 7,532 s each on 16 vCPUs (AMD EPYC).", "force constants on the learned potential PET-MAD, from which DFT's optimiser starts, 13 runs (175 to 176 atoms): 46 to 281 s each on 8 vCPUs (AMD EPYC, Intel Xeon).", "r²SCAN relaxations of forms, paths and saddles in the DFT code, 14 runs (175 to 176 atoms): 12 to 109 s each on one H100.", "r²SCAN single point, with a search for lower electronic states, in the DFT code, 17 runs (175 to 176 atoms): 59 to 82 s each on one H100.", "PBEsol stresses of the perfect crystal, for its lattice, in the DFT code (2 atoms): 13 s on 16 vCPUs (AMD EPYC).", "PBEsol single point, with a search for lower electronic states, in the DFT code, 7 runs (175 to 176 atoms): 26 to 31 s each on one H100.", "RPBE stresses of the perfect crystal, for its lattice, in the DFT code (2 atoms): 13 s on 16 vCPUs (AMD EPYC).", "RPBE single point, with a search for lower electronic states, in the DFT code, 8 runs (175 to 176 atoms): 27 to 33 s each on one H100.", "r²SCAN single point, with a search for lower electronic states, in the DFT code (176 atoms): 61 s on one H200.", "PBEsol single point, with a search for lower electronic states, in the DFT code (176 atoms): 31 s on one H200.", "r²SCAN relaxations of forms, paths and saddles in the DFT code, 6 runs (95 to 96 atoms): 210 to 723 s each on 8 vCPUs (AMD EPYC 9755, Intel Xeon).", "r²SCAN single point, with a search for lower electronic states, in the DFT code, 6 runs (95 to 96 atoms): 676 to 1,104 s each on 8 vCPUs (AMD EPYC, AMD EPYC 9755, Intel Xeon).", "PBEsol single point, with a search for lower electronic states, in the DFT code, 4 runs (95 to 96 atoms): 238 to 536 s each on 8 vCPUs (AMD EPYC, AMD EPYC 9755).", "RPBE single point, with a search for lower electronic states, in the DFT code, 4 runs (95 to 96 atoms): 251 to 776 s each on 8 vCPUs (AMD EPYC, AMD EPYC 9755)."]}